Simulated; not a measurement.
{"subject": "Diffusion of O as an interstitial along the coincidence interface of tetragonal MoSi2(110) with two sheets of graphene", "series": ["Interstitials diffusing along the coincidence interface of tetragonal MoSi2(110) with two sheets of graphene, in which the moving element changes", "Diffusion of O as an interstitial along interfaces of MoSi2 (C11b), in which the liner or cap changes"], "method": "Plane-wave PAW r²SCAN+rVV10, at a cutoff of 540 eV, with no spin–orbit coupling, zero-point energy, tunnelling or entropy. The periodic cell has 124 sites and one defect, 9.0 Å from its images. Its size is fixed, as are the atoms at its second interface, 14.6 Å away through the MoSi2 and 6.7 Å on the other side. The sheets were kept from sliding as a whole. The perfect crystal's cell has 81 sites, and meshes that are about as dense. The perfect crystal's lowest form was also relaxed in r²SCAN in a cell of 432 sites. That changes its lowest energy by -0.08 eV in r²SCAN, -0.08 eV in RPBE and -0.09 eV in rev-vdW-DF2, and the segregation energies count from there. r²SCAN+rVV10 takes r²SCAN's change. RPBE+D4 takes RPBE's change. The perfect crystal's barriers are still the smaller cell's. A learned potential proposed the defect's forms and the hops between them, some of several atoms at once, from 4.5 Å into the MoSi2, where heights are negative, to 1.0 Å beyond the interface. The guest wasn't tried on the sites of the C or inside that, where it may lie lower. An optimiser of ours then relaxed on r²SCAN+rVV10's forces the forms that might be lowest, and the forms and saddles of the lowest routes, aiming at 0.03 eV/Å, on 6 k-points and with a Gaussian smearing of 0.25 eV. Those runs had no spin. Hops in which atoms pass from site to site in a ring round the cell, or that take an antisite about half its width from the rest of the defect, were left out. Each relaxed hop was traced from end to end, in steps that move no atom by more than about 1 Å, so a short one may have no points but its ends and its top. No frequencies were calculated. Each energy is a single point on 36 k-points, with a search for lower electronic states, extrapolated from a smearing of 0.15 eV. There the program solves a few k-points and interpolates to the rest, and the search's trials take a coarser mesh. The other methods are such single points on r²SCAN+rVV10's deciding structures, on 36 k-points, scaled to their own volume of MoSi2: rev-vdW-DF2 (510 eV, lengths × 1.0065) and RPBE+D4 (510 eV, lengths × 0.9919). Lengths, charges and moments are r²SCAN+rVV10's. A route is a chain of hops that carries O on without end, at least partly along the named direction, and its migration barrier is its highest point over that defect's lowest form. Each migration barrier counts from the lowest state in its own cell, so where the interface binds the mover it can have a higher one than the crystal and still carry more.", "known_errors": "In random cases without a gap, a second search, twice as hard and on another potential, changed the easiest direction's value by 0.03 eV on average (2% of the mean value), and by over 0.1 eV in 4 of 32, and the other direction's by 0.02 eV on average (1% of the mean value), and by over 0.1 eV in 3 of 32. In tests, mostly of metals' grain boundaries, a new search in a cell of about twice the area changed the easiest direction's value by 0.15 eV on average (8% of the mean value), and by over 0.1 eV in 7 of 12, and the other direction's by 0.13 eV on average (6% of the mean value), and by over 0.1 eV in 3 of 11. One ordered boundary or interface at 0 K isn't a real one, which is more disordered and has many routes. In MoSi2 and WSi2 a defect's energy can converge slowly with the cell's size. So a weak binding's sign may differ at a lower coverage. ", "lab_check": "This sort missed its lab check, of activation energies along wires' interfaces. Differences between liners or caps were off by 0.39 eV, or 128% of their measured size. Real liners and caps are often amorphous, and ours are crystals.", "clean_interface": {"method": "r²SCAN+rVV10", "surface_cells_of_wire_and_partner": [4, 13], "angle_between_their_shortest_lattice_vectors_deg": 13.9, "wire_strain_percent": 0, "partner_principal_strains_percent": [2.1, 1.8], "wire_thickness_A": 14.6, "partner_thickness_A": 6.7, "wire_atoms_in_a_full_layer": 12, "wire_atoms_added_at_the_interface": 0, "wires_outer_layers": [{"atoms": 12, "spacing_from_the_partners_first_layer_A": 3.38}], "pairs_across_the_interface": {"Mo-C": {"shortest_A": 3.4}, "Si-C": {"shortest_A": 3.37}}, "work_of_separation_J_m2": 0.48, "work_of_parting_one_layer_within_the_wire_J_m2": 4.67, "found_by": "learned potentials' searches over translations and the number of the wire's formula units, with the lowest forms relaxed in r²SCAN+rVV10. The orientation and termination were chosen, and the interface was kept sharp."}, "in_the_perfect_crystal": [{"defect": "O as an interstitial", "searched": {"PET-MAD": {"starts": 34, "forms": 6, "paths": 269}, "r²SCAN+rVV10": {"forms": 4, "paths": 21, "further_tops_looked_at": 19}}, "forms": [{"form": "A", "O": {"neighbours_A": {"Si": [1.79, 1.79], "Mo": [2.04, 2.04]}, "next_atom_beyond_those_A": 2.53, "Voronoi_volume_A3": 8.7, "Bader_charge_e": -1.67}, "over_the_lowest_form_eV": {"r²SCAN+rVV10": 0.0}}, {"form": "B", "O": {"neighbours_A": {"Si": [1.59, 1.74], "Mo": [1.98]}, "next_atom_beyond_those_A": 2.49, "Voronoi_volume_A3": 9.4, "Bader_charge_e": -1.73}, "over_the_lowest_form_eV": {"r²SCAN+rVV10": 0.17}}], "main_hops": [{"hop": 1, "between_forms": ["B", "B"], "atoms_that_move_A": [["O", 0.9]], "O_at_the_top": {"neighbours_A": {"Si": [1.62, 1.88, 2.0], "Mo": [1.99]}, "next_atom_beyond_those_A": 2.78, "Voronoi_volume_A3": 9.1, "Bader_charge_e": -1.74}, "top_over_its_two_ends_eV": {"r²SCAN+rVV10": [0.04, 0.04]}, "top_over_the_lowest_form_eV": {"r²SCAN+rVV10": 0.21}}, {"hop": 2, "between_forms": ["B", "A"], "atoms_that_move_A": [["O", 1.44]], "O_at_the_top": {"neighbours_A": {"Si": [1.83, 1.85, 1.85], "Mo": [2.02]}, "next_atom_beyond_those_A": 2.55, "Voronoi_volume_A3": 9.0, "Bader_charge_e": -1.74}, "top_over_its_two_ends_eV": {"r²SCAN+rVV10": [0.69, 0.86]}, "top_over_the_lowest_form_eV": {"r²SCAN+rVV10": 0.86}}], "lowest_route_in_any_direction": {"hops_in_a_repeat": 3, "repeat_A": 3.2, "highest_hop": 2, "migration_barrier_eV": {"r²SCAN+rVV10": 0.86, "rev-vdW-DF2": 0.85, "RPBE+D4": 0.82}}}], "at_the_interface": [{"defect": "O as an interstitial", "searched": {"PET-MAD": {"starts": 204, "forms": 60, "paths": 115}, "r²SCAN+rVV10": {"forms": 6, "paths": 4, "further_tops_looked_at": 11}}, "forms": [{"form": "A", "O": {"height_A": -0.63, "neighbours_A": {"Si": [1.77, 1.78]}, "next_atom_beyond_those_A": 2.29, "Voronoi_volume_A3": 12.9, "Bader_charge_e": -1.61}, "over_the_lowest_form_eV": {"r²SCAN+rVV10": 0.0}}, {"form": "B", "O": {"height_A": -0.63, "neighbours_A": {"Si": [1.77, 1.78]}, "next_atom_beyond_those_A": 2.31, "Voronoi_volume_A3": 13.2, "Bader_charge_e": -1.61}, "over_the_lowest_form_eV": {"r²SCAN+rVV10": 0.02}}, {"form": "C", "O": {"height_A": -0.63, "neighbours_A": {"Si": [1.77, 1.78]}, "next_atom_beyond_those_A": 2.26, "Voronoi_volume_A3": 12.8, "Bader_charge_e": -1.61}, "over_the_lowest_form_eV": {"r²SCAN+rVV10": 0.02}}, {"form": "D", "O": {"height_A": -0.64, "neighbours_A": {"Si": [1.78, 1.78]}, "next_atom_beyond_those_A": 2.26, "Voronoi_volume_A3": 13.2, "Bader_charge_e": -1.6}, "over_the_lowest_form_eV": {"r²SCAN+rVV10": 0.03}}, {"form": "E", "O": {"height_A": -0.9, "neighbours_A": {"Si": [1.74, 1.75]}, "next_atom_beyond_those_A": 2.43, "Voronoi_volume_A3": 12.9, "Bader_charge_e": -1.62}, "over_the_lowest_form_eV": {"r²SCAN+rVV10": 0.06}}, {"form": "F", "O": {"height_A": -0.9, "neighbours_A": {"Si": [1.75, 1.75]}, "next_atom_beyond_those_A": 2.42, "Voronoi_volume_A3": 12.9, "Bader_charge_e": -1.63}, "over_the_lowest_form_eV": {"r²SCAN+rVV10": 0.09}}], "main_hops": [{"hop": 1, "between_forms": ["F", "D"], "atoms_that_move_A": [["O", 2.13]], "O_at_the_top": {"height_A": -0.55, "neighbours_A": {"Si": [1.66], "Mo": [1.97]}, "next_atom_beyond_those_A": 2.55, "Voronoi_volume_A3": 13.2, "Bader_charge_e": -1.42}, "top_over_its_two_ends_eV": {"r²SCAN+rVV10": [0.43, 0.48]}, "top_over_the_lowest_form_eV": {"r²SCAN+rVV10": 0.52}}, {"hop": 2, "between_forms": ["B", "E"], "atoms_that_move_A": [["O", 2.12]], "O_at_the_top": {"height_A": -0.59, "neighbours_A": {"Si": [1.68], "Mo": [1.99]}, "next_atom_beyond_those_A": 2.37, "Voronoi_volume_A3": 13.2, "Bader_charge_e": -1.42}, "top_over_its_two_ends_eV": {"r²SCAN+rVV10": [0.5, 0.45]}, "top_over_the_lowest_form_eV": {"r²SCAN+rVV10": 0.52}}, {"hop": 3, "between_forms": ["D", "E"], "atoms_that_move_A": [["O", 2.45]], "O_at_the_top": {"height_A": -0.54, "neighbours_A": {"Si": [1.66], "Mo": [2.0]}, "next_atom_beyond_those_A": 2.51, "Voronoi_volume_A3": 13.5, "Bader_charge_e": -1.42}, "top_over_its_two_ends_eV": {"r²SCAN+rVV10": [0.52, 0.49]}, "top_over_the_lowest_form_eV": {"r²SCAN+rVV10": 0.55}}, {"hop": 4, "between_forms": ["F", "B"], "atoms_that_move_A": [["O", 2.45]], "O_at_the_top": {"height_A": -0.53, "neighbours_A": {"Si": [1.66], "Mo": [2.0]}, "next_atom_beyond_those_A": 2.52, "Voronoi_volume_A3": 13.5, "Bader_charge_e": -1.42}, "top_over_its_two_ends_eV": {"r²SCAN+rVV10": [0.5, 0.57]}, "top_over_the_lowest_form_eV": {"r²SCAN+rVV10": 0.59}}], "lowest_route_along_[-111]": {"hops_in_a_repeat": 4, "repeat_A": {"[-111]": 4.49, "the normal to [-111]": 7.82}, "highest_hop": 4, "migration_barrier_eV": {"r²SCAN+rVV10": 0.59, "rev-vdW-DF2": 0.43, "RPBE+D4": 0.62}}, "lowest_route_along_the_normal_to_[-111]": {"hops_in_a_repeat": 4, "repeat_A": {"[-111]": 4.49, "the normal to [-111]": 7.82}, "highest_hop": 4, "migration_barrier_eV": {"r²SCAN+rVV10": 0.59, "rev-vdW-DF2": 0.43, "RPBE+D4": 0.62}}}], "result": {"in the perfect crystal": {"migration_barrier_eV": {"r²SCAN+rVV10": 0.86, "rev-vdW-DF2": 0.85, "RPBE+D4": 0.82}}, "along [-111]": {"migration_barrier_eV": {"r²SCAN+rVV10": 0.59, "rev-vdW-DF2": 0.43, "RPBE+D4": 0.62}}, "along the normal to [-111]": {"migration_barrier_eV": {"r²SCAN+rVV10": 0.59, "rev-vdW-DF2": 0.43, "RPBE+D4": 0.62}}, "segregation_energy_eV_negative_if_bound": {"r²SCAN+rVV10": -4.37, "rev-vdW-DF2": -3.86, "RPBE+D4": -4.35}, "easiest_top_over_the_lowest_state_in_the_perfect_crystal_eV": {"r²SCAN+rVV10": -3.79, "rev-vdW-DF2": -3.43, "RPBE+D4": -3.73}, "easiest_direction_less_the_perfect_crystal_eV": {"r²SCAN+rVV10": -0.27, "rev-vdW-DF2": -0.42, "RPBE+D4": -0.2}, "agreement": "The methods agree on the sign. In r²SCAN+rVV10, rev-vdW-DF2 and RPBE+D4 the migration barrier is lower along the interface. They span 0.22 eV, or 52% of the largest.", "with_the_segregation_energy_counted": {"about": "That difference plus the segregation energy is the change in the activation energy of the flux that this defect carries, while it's dilute and in equilibrium with the perfect crystal. A strongly bound one soon fills its sites, and then gains less. Another defect may carry more.", "easiest_direction_less_the_perfect_crystal_eV": {"r²SCAN+rVV10": -4.65, "rev-vdW-DF2": -4.28, "RPBE+D4": -4.54}, "agreement": "The methods agree on the sign. In r²SCAN+rVV10, rev-vdW-DF2 and RPBE+D4 that flux has a lower activation energy along the interface. They span 0.37 eV, or 8% of the largest."}, "log10_rates": {"about": "The common logarithm of (kT/h) exp(−E/kT), per second, with that migration barrier as E. The prefactor is assumed, and entropies and correlation are left out, so it may be off by a few powers of ten. It's for a defect that is already there.", "at_100_C": {"easiest direction": {"r²SCAN+rVV10": 4.9, "rev-vdW-DF2": 7.1, "RPBE+D4": 4.5, "spread": 2.6}, "perfect crystal": {"r²SCAN+rVV10": 1.3, "rev-vdW-DF2": 1.4, "RPBE+D4": 1.8, "spread": 0.5}}, "at_400_C": {"easiest direction": {"r²SCAN+rVV10": 8.7, "rev-vdW-DF2": 9.9, "RPBE+D4": 8.5, "spread": 1.4}, "perfect crystal": {"r²SCAN+rVV10": 6.7, "rev-vdW-DF2": 6.8, "RPBE+D4": 7.0, "spread": 0.3}}}}, "structures": {"of": "O as an interstitial, at the interface, relaxed in r²SCAN+rVV10", "cell_A": [[9.0194, 0.0, 0.0], [4.4882, 7.8234, 0.0], [0.1431, -0.2157, 21.3268]], "interface_at_z_A": 10.66, "symbols": "Mo Si Si Mo Si Si Mo Si Si Mo Si Si C C C C C C C C C C C C C C C C C C C C C C C C C C Mo Si Si Mo Si Si Mo Si Si Mo Si Si Mo Si Si Mo Si Si Mo Si Si Mo Si Si Mo Si Si Mo Si Si Mo Si Si Mo Si Si Mo Si Si Mo Si Si Mo Si Si Mo Si Si Mo Si Si Mo Si Si Mo Si Si Mo Si Si C C C C C C C C C C C C C C C C C C C C C C C C C C O", "lowest_form_A": [[5.04, 6.82, 19.1], [2.82, 0.32, 19.05], [9.53, 1.59, 19.06], [9.53, 6.83, 19.11], [7.34, 0.31, 19.06], [5.02, 1.59, 19.06], [2.79, 2.92, 19.11], [5.07, 4.23, 19.06], [11.77, 5.51, 19.04], [7.3, 2.9, 19.11], [9.58, 4.23, 19.07], [7.26, 5.5, 19.06], [2.66, 0.58, 15.69], [3.69, 1.58, 15.7], [3.34, 2.98, 15.72], [4.38, 3.99, 15.7], [4.03, 5.39, 15.7], [5.07, 6.4, 15.72], [5.08, 1.18, 15.7], [6.12, 2.18, 15.69], [5.77, 3.59, 15.69], [6.81, 4.59, 15.68], [6.46, 5.99, 15.69], [7.5, 7.0, 15.69], [7.51, 1.78, 15.69], [8.55, 2.78, 15.69], [8.2, 4.19, 15.68], [9.24, 5.19, 15.68], [8.88, 6.6, 15.71], [9.92, 7.6, 15.71], [9.94, 2.38, 15.69], [10.97, 3.39, 15.7], [10.62, 4.79, 15.68], [11.66, 5.79, 15.69], [11.31, 7.2, 15.7], [7.86, 0.38, 15.69], [0.23, -0.02, 15.7], [1.27, 0.98, 15.69], [6.16, 4.87, 21.31], [8.43, 6.18, 21.27], [6.14, 7.47, 21.27], [10.67, 4.87, 21.31], [3.92, 6.18, 21.27], [10.65, 7.47, 21.27], [3.92, 0.96, 21.31], [6.19, 2.27, 21.27], [3.9, 3.56, 21.27], [8.43, 0.96, 21.31], [1.68, 2.27, 21.27], [8.41, 3.56, 21.27], [7.15, 3.13, 2.22], [9.41, 4.44, 2.22], [7.14, 5.73, 2.22], [2.64, 3.13, 2.21], [4.9, 4.44, 2.22], [11.65, 5.73, 2.22], [9.4, 7.04, 2.22], [7.17, 0.52, 2.21], [4.89, 1.82, 2.22], [4.89, 7.04, 2.22], [2.66, 0.53, 2.22], [9.4, 1.82, 2.22], [8.29, 1.18, 4.47], [1.53, 2.48, 4.46], [8.27, 3.78, 4.47], [3.77, 1.18, 4.46], [6.03, 2.48, 4.47], [3.76, 3.78, 4.46], [10.53, 5.08, 4.47], [3.77, 6.4, 4.47], [10.51, 7.69, 4.47], [6.02, 5.09, 4.47], [8.28, 6.4, 4.47], [6.01, 7.69, 4.47], [4.88, 7.04, 6.72], [2.67, 0.52, 6.75], [9.38, 1.82, 6.71], [9.39, 7.05, 6.67], [7.18, 0.53, 6.74], [4.89, 1.81, 6.75], [2.64, 3.14, 6.74], [4.91, 4.45, 6.71], [11.63, 5.75, 6.75], [7.15, 3.13, 6.72], [9.41, 4.46, 6.75], [7.12, 5.73, 6.74], [6.0, 5.07, 8.91], [8.29, 6.38, 8.92], [6.0, 7.65, 8.99], [10.51, 5.13, 8.89], [12.8, 6.41, 9.0], [10.52, 7.68, 8.92], [3.82, 1.09, 8.9], [6.06, 2.47, 8.99], [3.81, 3.78, 8.92], [8.31, 1.19, 8.91], [1.49, 2.44, 8.92], [8.25, 3.78, 8.99], [2.69, 0.59, 12.45], [4.08, 0.19, 12.44], [3.38, 3.0, 12.51], [4.77, 2.6, 12.47], [4.07, 5.4, 12.46], [5.46, 5.0, 12.43], [5.12, 1.19, 12.44], [6.51, 0.79, 12.43], [5.81, 3.6, 12.45], [7.2, 3.2, 12.44], [6.5, 6.01, 12.42], [7.88, 5.6, 12.43], [7.55, 1.79, 12.43], [8.94, 1.39, 12.43], [8.24, 4.2, 12.44], [9.62, 3.8, 12.46], [8.92, 6.61, 12.44], [10.31, 6.2, 12.45], [9.98, 2.4, 12.46], [2.35, 1.99, 12.49], [10.66, 4.8, 12.48], [3.03, 4.4, 12.5], [11.35, 7.21, 12.44], [12.74, 6.81, 12.44], [0.27, -0.01, 12.44], [6.14, 7.41, 12.43], [11.48, 3.4, 10.03]], "top_of_the_easiest_route_A": [[5.04, 6.82, 19.1], [2.82, 0.32, 19.05], [9.53, 1.59, 19.06], [9.53, 6.83, 19.11], [7.34, 0.31, 19.06], [5.02, 1.59, 19.06], [2.79, 2.92, 19.11], [5.07, 4.23, 19.06], [11.77, 5.51, 19.04], [7.3, 2.9, 19.11], [9.58, 4.23, 19.07], [7.26, 5.5, 19.06], [2.66, 0.58, 15.69], [3.69, 1.58, 15.7], [3.34, 2.98, 15.72], [4.38, 3.99, 15.7], [4.03, 5.39, 15.7], [5.07, 6.4, 15.72], [5.08, 1.18, 15.7], [6.12, 2.18, 15.69], [5.77, 3.59, 15.69], [6.81, 4.59, 15.68], [6.46, 5.99, 15.69], [7.5, 7.0, 15.69], [7.51, 1.78, 15.69], [8.55, 2.78, 15.69], [8.2, 4.19, 15.68], [9.24, 5.19, 15.68], [8.88, 6.6, 15.71], [9.92, 7.6, 15.71], [9.94, 2.38, 15.69], [10.97, 3.39, 15.7], [10.62, 4.79, 15.68], [11.66, 5.79, 15.69], [11.31, 7.2, 15.7], [7.86, 0.38, 15.69], [0.23, -0.02, 15.7], [1.27, 0.98, 15.69], [6.16, 4.87, 21.31], [8.43, 6.18, 21.27], [6.14, 7.46, 21.27], [10.68, 4.87, 21.31], [3.92, 6.18, 21.26], [10.65, 7.47, 21.27], [3.92, 0.96, 21.3], [6.19, 2.27, 21.27], [3.9, 3.56, 21.27], [8.43, 0.95, 21.31], [1.68, 2.27, 21.27], [8.41, 3.55, 21.27], [7.15, 3.13, 2.21], [9.41, 4.43, 2.22], [7.14, 5.73, 2.22], [2.64, 3.13, 2.22], [4.9, 4.43, 2.21], [11.65, 5.73, 2.22], [9.4, 7.04, 2.21], [7.16, 0.52, 2.21], [4.89, 1.82, 2.21], [4.89, 7.04, 2.21], [2.66, 0.52, 2.21], [9.4, 1.82, 2.21], [8.28, 1.17, 4.46], [1.52, 2.48, 4.46], [8.27, 3.77, 4.46], [3.77, 1.17, 4.46], [6.03, 2.48, 4.46], [3.76, 3.77, 4.46], [10.53, 5.09, 4.46], [3.77, 6.39, 4.46], [10.51, 7.68, 4.47], [6.02, 5.08, 4.46], [8.28, 6.39, 4.47], [6.01, 7.68, 4.46], [4.89, 7.04, 6.7], [2.66, 0.52, 6.74], [9.4, 1.81, 6.74], [9.4, 7.03, 6.73], [7.19, 0.52, 6.71], [4.88, 1.82, 6.73], [2.64, 3.12, 6.69], [4.91, 4.44, 6.73], [11.65, 5.72, 6.73], [7.15, 3.12, 6.68], [9.41, 4.44, 6.75], [7.14, 5.71, 6.74], [6.03, 5.08, 8.87], [8.1, 6.53, 9.04], [5.93, 7.71, 9.01], [10.54, 5.08, 8.92], [12.82, 6.36, 8.94], [10.5, 7.83, 8.88], [3.75, 1.22, 8.88], [6.02, 2.52, 8.96], [3.71, 3.8, 8.95], [8.26, 1.17, 8.89], [1.53, 2.51, 8.95], [8.19, 3.7, 8.94], [2.64, 0.55, 12.47], [4.03, 0.15, 12.51], [3.33, 2.96, 12.46], [4.72, 2.56, 12.46], [4.02, 5.37, 12.46], [5.41, 4.96, 12.44], [5.07, 1.15, 12.48], [6.46, 0.75, 12.48], [5.76, 3.56, 12.45], [7.15, 3.16, 12.46], [6.45, 5.97, 12.47], [7.84, 5.57, 12.52], [7.5, 1.75, 12.45], [8.89, 1.35, 12.44], [8.19, 4.16, 12.49], [9.57, 3.76, 12.48], [8.87, 6.57, 12.56], [10.26, 6.17, 12.55], [9.93, 2.36, 12.45], [2.3, 1.96, 12.46], [10.61, 4.77, 12.5], [2.98, 4.36, 12.47], [11.3, 7.17, 12.5], [12.69, 6.77, 12.47], [0.22, -0.05, 12.45], [6.1, 7.37, 12.46], [9.25, 6.01, 10.13]]}, "run_times": ["r²SCAN+rVV10 stresses of the perfect crystal, for its lattice, in the DFT code (3 atoms): 45 s on 16 vCPUs (AMD EPYC).", "search for forms and paths on the learned potential PET-MAD, 2 runs (82 to 125 atoms): 58 to 822 s each on 16 vCPUs (AMD EPYC, Intel Xeon).", "r²SCAN+rVV10 relaxations of forms, paths and saddles in the DFT code, 7 runs (125 atoms): 15 to 85 s each on one H100.", "force constants on the learned potential PET-MAD, from which DFT's optimiser starts, 5 runs (125 atoms): 29 to 127 s each on 8 vCPUs (AMD EPYC, Intel Xeon).", "search for forms and paths on the learned potential PET-MAD, 31 runs (82 to 125 atoms): 1 to 745 s each on 8 vCPUs (AMD EPYC, AMD EPYC 9755, Intel Xeon).", "r²SCAN+rVV10 single point, with a search for lower electronic states, in the DFT code, 11 runs (124 to 125 atoms): 28 to 56 s each on one H100.", "rev-vdW-DF2 stresses of the perfect crystal, for its lattice, in the DFT code (3 atoms): 36 s on 16 vCPUs (Intel Xeon).", "rev-vdW-DF2 single point, with a search for lower electronic states, in the DFT code, 7 runs (124 to 433 atoms): 20 to 45 s each on one H100.", "RPBE+D4 stresses of the perfect crystal, for its lattice, in the DFT code (3 atoms): 41 s on 16 vCPUs (AMD EPYC).", "RPBE+D4 single point, with a search for lower electronic states, in the DFT code, 5 runs (124 to 125 atoms): 19 to 24 s each on one H100.", "r²SCAN+rVV10 relaxations of forms, paths and saddles in the DFT code, 35 runs (82 atoms): 106 to 4,401 s each on 8 vCPUs (AMD EPYC, AMD EPYC 9755, Intel Xeon).", "r²SCAN+rVV10 single point, with a search for lower electronic states, in the DFT code, 5 runs (81 to 82 atoms): 404 to 582 s each on 8 vCPUs (AMD EPYC 9755).", "rev-vdW-DF2 single point, with a search for lower electronic states, in the DFT code, 5 runs (81 to 82 atoms): 183 to 313 s each on 8 vCPUs (AMD EPYC, AMD EPYC 9755, Intel Xeon).", "RPBE+D4 single point, with a search for lower electronic states, in the DFT code, 3 runs (81 to 82 atoms): 200 to 323 s each on 8 vCPUs (AMD EPYC 9755).", "r²SCAN relaxation (82 atoms): 105 s on 8 vCPUs (AMD EPYC).", "r²SCAN single point, with a search for lower electronic states, in the DFT code, 2 runs (81 to 82 atoms): 327 to 437 s each on 8 vCPUs (AMD EPYC).", "PBEsol stresses of the perfect crystal, for its lattice, in the DFT code (3 atoms): 20 s on 16 vCPUs (AMD EPYC).", "PBEsol single point, with a search for lower electronic states, in the DFT code, 2 runs (81 to 82 atoms): 200 to 253 s each on 8 vCPUs (AMD EPYC).", "RPBE stresses of the perfect crystal, for its lattice, in the DFT code (3 atoms): 19 s on 16 vCPUs (AMD EPYC).", "RPBE single point, with a search for lower electronic states, in the DFT code, 2 runs (81 to 82 atoms): 152 to 227 s each on 8 vCPUs (AMD EPYC).", "r²SCAN relaxation (433 atoms): 20 s on one H100.", "r²SCAN single point, with a search for lower electronic states, in the DFT code, 2 runs (432 to 433 atoms): 61 to 83 s each on one H100.", "PBEsol single point, with a search for lower electronic states, in the DFT code, 2 runs (432 to 433 atoms): 28 to 42 s each on one H100.", "RPBE single point, with a search for lower electronic states, in the DFT code, 2 runs (432 to 433 atoms): 34 to 42 s each on one H100."]}